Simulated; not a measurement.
{"formula": "La3Rh2Si3", "space_group": "Cmcm", "property": "orbital make-up of the electronic states", "method": {"name": "r²SCAN, with Löwdin's projections of the states", "program": "our DFT code", "known_error": "In our tests on 61 crystals, our DFT code and VASP agreed within 0.05 eV on a centre and 1 point on a share nine times in ten, but another choice of orbitals often changes a share by 10 to 60% of itself, and typically moves a centre by 0.1 eV, or by 0.3 for an early metal's d and 0.7 for a metal's p."}, "notes": ["Our DFT code projects the states on free atoms' orbitals, made orthogonal by Löwdin's method, and our own script averages over energy, so counts and shares are approximate.", "A shell's centre is the mean energy of the middle 80% of its filled states, over all its element's atoms, and its marks are the means around their 10% and 90% points. Its count includes its share of the bonds, so a formally empty shell has one too.", "Energies are from the Fermi level, and states are counted down to −12 eV, or −17 for La 5d and Si 3p. A shell may have gaps between its marks, so its centre is a mean and needn't be a level. Weight in a distant band can pull a mark far out, and the centre too.", "Densities of states are of both spins, and are converged to about 5%, except beside narrow peaks and in dips. Those at the Fermi level are averaged over about 0.1 eV, so beside a steep edge they take in its tail.", "The rest of the states lies in shells that aren't named, such as most elements' outer s, or in no orbital, as between the atoms. Most metals' empty p shells aren't projected on, so their neighbours' counts and shares take in part of that weight.", "The d shell of La is wide enough to take in part of the neighbours' states, so its weight in the filled states and at the Fermi level can be too high.", "The f shell of La is empty in the free atom, so its count is mixed in from other states, and its weight in the filled states and at the Fermi level depends much on the projection."], "values": {"filled_shells": {"La 5d": {"electrons_per_atom": 2.2, "centre_eV": -2.27, "lower_mark_eV": -6.7, "upper_mark_eV": -0.4}, "La 4f": {"electrons_per_atom": 0.2, "centre_eV": -1.69, "lower_mark_eV": -4.7, "upper_mark_eV": -0.2}, "Rh 4d": {"electrons_per_atom": 8.3, "centre_eV": -2.88, "lower_mark_eV": -4.6, "upper_mark_eV": -1.3}, "Si 3p": {"electrons_per_atom": 2.8, "centre_eV": -2.56, "lower_mark_eV": -4.6, "upper_mark_eV": -0.6}}, "states_at_the_fermi_level_per_eV_per_atom": 0.64, "mean_states_per_eV_per_atom_in_ranges_from_the_fermi_level": {"−1.5 to 0 eV": 0.67, "−0.3 to 0 eV": 0.57, "0 to 0.3 eV": 0.68, "0 to 1.5 eV": 0.67}, "shares_at_the_fermi_level_percent": {"La 5d": 46, "Si 3p": 22, "Rh 4d": 20, "La 4f": 5, "the rest": 7}, "states_at_the_fermi_level_per_eV_per_atom_of_its_element": {"La 5d": 0.78, "La 4f": 0.086, "Rh 4d": 0.52, "Si 3p": 0.38}}, "structure": {"cell": {"a": 4.253, "b": 11.592, "c": 14.531}, "sites": [["La", "4c", 0, 0.151, 0.25], ["La", "8f", 0, 0.4267, 0.1084], ["Rh", "8f", 0, 0.2747, 0.5736], ["Si", "4c", 0, 0.8365, 0.25], ["Si", "8f", 0, 0.1342, 0.046]], "relaxed_in": "r²SCAN", "starting_structure": "a guess, made by putting other elements into another crystal's structure, and relaxing or resizing it with learned potentials"}, "ground_state": {"method": "r²SCAN", "program": "our DFT code", "energy_above_hull_meV_per_atom": 93, "magnetic_order": "none"}, "notes_on_the_results": {"notes": ["Within 1.5 eV of the Fermi level the density of states, per eV and atom and averaged over about 0.1 eV, is highest (0.88) at the lower end of that range. Within 1.5 eV of the Fermi level it is lowest (0.42) at +0.85 eV."]}, "run_times": {"this_property": ["Our DFT code, r²SCAN single point with density of states (16 atoms, 243 k-points, 1,445-point k-mesh for the density of states): 51 s on 16 vCPUs (AMD EPYC)."]}}